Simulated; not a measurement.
{"property": "ideal shear strength", "host": "MoS2", "host_structure": "2H", "load": "shear on (0 0 0 1) along [1 -1 0 0]", "series": ["Ideal strengths of 2H-MoS2", "The ideal strength of 2H crystals in shear on (0 0 0 1) along [1 -1 0 0]"], "definition": "The crystal's (0 0 0 1) planes, whose normal is z, are sheared evenly towards [1 -1 0 0], which is x, with its atoms and the other five stresses relaxed. The ideal strength is the first peak of the true stress against the engineering strain, along a path that keeps the cell's periodicity and the symmetry that the load leaves. It is an upper bound for a crystal with no defects, and real ones usually fail far below it.", "method": "r²SCAN+rVV10, rev-vdW-DF2 and optB88-vdW each relaxed the crystal and followed its own path, in VASP 6.6.1 (a patched build), in a cell of 6 atoms with 1,024 k-points and Gaussian smearing of 0.1 eV. All values are from plane waves to 600 eV and the PAW datasets Mo_sv_GW and S_h. Stresses were corrected for the basis's Pulay stress. An optimiser of ours relaxed whatever the load's symmetry leaves free, until what was left should change the stress by about 1% or 0.02 GPa, though a point, even the peak, can be some 6% high where the crystal is about to give way. The highest point was then nudged, within that symmetry, and relaxed again more tightly. A fall of under 2% or 0.03 GPa isn't counted as a peak. The peak is the highest calculated point, so its strain can be off by half a step, and its stress can be about 2% low. The runs had no spin. r²SCAN+rVV10's path was tested near its highest stress, and further back if it was unstable there. The test took the phonons by finite displacements (Phonopy), at the 4 wavevectors of a supercell of 24 atoms with 64 k-points, and long waves in every direction from the elastic constants under that stress. It misses instabilities at other wavevectors, and any that has healed by that strain. Wavevectors are in the conventional cell's reciprocal vectors. Gaps are those on the k-mesh. There is no spin–orbit coupling, zero-point motion or temperature.", "known_errors": "On the cases calculated so far, the main method missed its check against published measurements, most of them taken from abstracts or at second hand: a crystal's lowest limit in shear differed from the stress at an indenter's first pop-in by 38% (1.9 GPa) at the median of 22 crystals, and was the higher in 12, and the order was right in 83% of the pairs whose measurements differ by over 30%. In a sample of cases, a finer k-mesh with less smearing moved most peaks by under 1%, but several metals' by up to 7%. Where a curve pauses, the mesh can also decide whether that pause counts as the first peak, and so change the value severalfold. Single points in a second code, our DFT code, on the same structures gave most peak stresses within 2%, and all over 1 GPa within 6%. ", "peak_stress_GPa": {"r2SCAN+rVV10": 0.57}, "strain_at_the_peak_percent": {"r2SCAN+rVV10": 5.2, "rev-vdW-DF2": 5.2, "optB88-vdW": 5.2}, "how_the_path_ends": {"r2SCAN+rVV10, rev-vdW-DF2 and optB88-vdW": "The stress passes through a smooth peak."}, "earlier_instability": "In r²SCAN+rVV10 no tested phonon or long wave is clearly unstable at a strain of 4.4%, where the stress is 96% of its highest.", "peak_stress_over_modulus_under_this_load_r2SCAN+rVV10": 0.037, "unstrained_crystal": {"space_group": "P6_3/mmc (194)", "conventional_cell_to_which_the_indices_refer": {"r2SCAN+rVV10": {"a_ang": 3.174, "c_ang": 12.426, "gamma": 120.0}, "rev-vdW-DF2": {"a_ang": 3.169, "c_ang": 12.362, "gamma": 120.0}, "optB88-vdW": {"a_ang": 3.194, "c_ang": 12.476, "gamma": 120.0}}, "modulus_under_this_load_from_the_elastic_constants_r2SCAN+rVV10_GPa": 15.5, "the_same_from_a_parabola_through_the_path's_first_three_points_r2SCAN+rVV10_GPa": 15.5, "structure_r2SCAN+rVV10": {"cell_ang": [[2.749, 1.587, 0.0], [-2.749, 1.587, 0.0], [0.0, 0.0, 12.426]], "atoms_ang": ["Mo -0.916 1.587 3.106", "Mo 0.916 1.587 9.319", "S -0.916 1.587 7.764", "S 0.916 1.587 1.551", "S 0.916 1.587 4.662", "S -0.916 1.587 10.875"]}}, "path_r2SCAN+rVV10": {"columns": ["strain_percent", "stress_GPa", "energy_meV_per_atom", "volume_change_percent", "strain_along_z_percent", "the_Mo–S_bond_that_stretches_most_ang", "space_between_layers_ang", "gap_eV"], "rows": ["0.0 | 0.0 | 0.0 | 0.0 | 0.0 | 2.404 | 3.103 | 1.02", "1.4 | 0.21 | 0.2 | 0.0 | 0.0 | 2.404 | 3.104 | 1.02", "2.4 | 0.37 | 0.5 | 0.1 | 0.1 | 2.405 | 3.111 | 1.03", "3.0 | 0.42 | 0.7 | 0.2 | 0.2 | 2.405 | 3.116 | 1.03", "3.5 | 0.49 | 1.0 | 0.3 | 0.2 | 2.405 | 3.118 | 1.03", "4.4 | 0.55 | 1.5 | 0.4 | 0.4 | 2.405 | 3.134 | 1.04", "5.2 | 0.57 | 2.1 | 0.6 | 0.6 | 2.405 | 3.159 | 1.05", "5.7 | 0.56 | 2.3 | 0.6 | 0.6 | 2.405 | 3.163 | 1.05", "6.1 | 0.54 | 2.6 | 0.7 | 0.7 | 2.405 | 3.174 | 1.05", "7.0 | 0.43 | 3.1 | 0.8 | 0.8 | 2.405 | 3.195 | 1.06"]}, "tests_of_stability_r2SCAN+rVV10": {"columns": ["strain_percent", "lowest_phonon", "stiffness_of_the_softest_long_wave_GPa"], "rows": ["4.4 | 0.74 THz at Γ | 5.0"]}, "path_rev-vdW-DF2_strain_percent_and_stress_GPa": "0.0 0.0; 1.4 0.22; 2.4 0.38; 3.0 0.44; 3.5 0.5; 4.4 0.55; 5.2 0.59; 5.7 0.58; 6.1 0.55; 7.0 0.42", "path_optB88-vdW_strain_percent_and_stress_GPa": "0.0 0.0; 1.4 0.18; 2.4 0.31; 3.0 0.36; 3.5 0.4; 4.4 0.46; 5.2 0.48; 5.7 0.47; 6.1 0.45; 7.0 0.34", "at_the_highest_stress_r2SCAN+rVV10": {"space_group": "C2/m (12)", "stresses_xx_yy_zz_yz_xz_xy_GPa_tension_positive": [0.0, 0.0, 0.03, 0.0, 0.57, 0.0], "bonds_in_the_cell_with_their_lengths_unstrained_and_here_ang": ["2 Mo–S: 2.40 to 2.41", "10 Mo–S: 2.40 to 2.40"], "structure": {"cell_ang": [[2.748, 1.588, 0.0], [-2.748, 1.588, 0.0], [0.652, 0.0, 12.503]], "atoms_ang": ["Mo -0.694 1.588 3.135", "Mo 1.347 1.588 9.368", "S -0.488 1.588 7.813", "S 1.136 1.588 1.580", "S 1.141 1.588 4.690", "S -0.483 1.588 10.923"]}}, "run_times": ["r²SCAN+rVV10 relaxation of the crystal, in VASP (6 atoms): 670 s on 16 vCPUs (Intel Xeon).", "r²SCAN+rVV10 relaxations along the path, in VASP, 4 runs (6 atoms): 1,036 to 1,476 s each on 16 vCPUs (AMD EPYC).", "r²SCAN+rVV10 phonons and stiffness of the unstrained crystal, in VASP (24 atoms): 1,670 s on 32 vCPUs (AMD EPYC).", "r²SCAN+rVV10 phonons and stiffness of the strained crystal, in VASP (24 atoms): 3,378 s on 32 vCPUs (AMD EPYC).", "rev-vdW-DF2 relaxation of the crystal, in VASP (6 atoms): 238 s on 16 vCPUs (AMD EPYC).", "rev-vdW-DF2 relaxations along the path, in VASP, 2 runs (6 atoms): 404 to 1,372 s each on 16 vCPUs (AMD EPYC).", "optB88-vdW relaxation of the crystal, in VASP (6 atoms): 146 s on 16 vCPUs (Intel Xeon).", "optB88-vdW relaxations along the path, in VASP, 2 runs (6 atoms): 567 to 1,241 s each on 16 vCPUs (AMD EPYC)."]}